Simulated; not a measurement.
{"series": "Reactions of Al(CH3CH(CH3)O)(CH3)2 in the gas: abstraction at C–H", "what_changes": "the other molecule", "about": "These values are gathered from the members' own records, and the series may have further members that aren't given here. A pair of members is compared in the methods that have both. The methods disagree on it if two put it in opposite orders, each by more than any stated margin, and it's otherwise too close to tell if one is within that margin. Signs are counted likewise. A percentage is null where the mean size is within the margin. Agreement between methods doesn't show that they're right.", "quantities": [{"quantity": "the reaction's enthalpy at 298 K, in kJ/mol", "methods_and_checks": ["Single points in def2-TZVPD in PySCF, on ωB97X-D3(BJ) structures (or in a few cases ωB97X-V's) that the learned potential OrbMol-v2 proposed, with harmonic thermal terms. Each is one reaction of free molecules in the gas, which was listed by rule, and the pair may react faster in another way. Against measurements on small molecules, ωB97M-V missed three of our five marks. Its reaction enthalpies are off by 7 kJ/mol on average (8%) in 27 cases with no transition metal, which passed, and by 20 (24%) in 14 with one, which missed. Its 16 rates of abstraction are off threefold on average, which passed. Its 12 other rates are off twentyfold, and their changes between like cases by 106%, which missed. The worst are its only two of transition metals: Ti(NMe2)4 with NH3 is ten million times too slow, for no known reason, and Fe(CO)4 with H2, which changes spin, 20,000 times too fast. Its 20 activation energies are off by 7 kJ/mol (42%), which missed. In that order CCSD(T), which lacks that Ti case, is off by 6%, 16%, elevenfold, eightfold and 21%. Four more cases have no calculated rate. Nearly all the rates are of silanes and germanes, and none is of Mo, W, Ru, Rh or Ir, nor of an exchange between centres, a silylation, an addition to an oxo or a transfer of O."], "members": [{"member": "Al(CH3CH(CH3)O)(CH3)2 + Br → Al(CH3C(CH3)O)(CH3)2 + HBr", "note": "Its own record has doubts.", "ωB97M-V": 27.4, "PW6B95-D3(BJ)": 14.2, "PBE0-D3(BJ)": 9.3, "r²SCAN-D4": -2.1}, {"member": "Al(CH3CH(CH3)O)(CH3)2 + Br → Al(CH3CH(CH2)O)(CH3)2 + HBr", "note": "Its own record has doubts.", "ωB97M-V": 70.6, "PW6B95-D3(BJ)": 63.7, "PBE0-D3(BJ)": 56.7, "r²SCAN-D4": 43.5}, {"member": "Al(CH3CH(CH3)O)(CH3)2 + Br → Al(CH3CH(CH3)O)(CH2)(CH3) + HBr", "note": "Its own record has doubts.", "ωB97M-V": 56.3, "PW6B95-D3(BJ)": 51.0, "PBE0-D3(BJ)": 45.2, "r²SCAN-D4": 32.3}, {"member": "Al(CH3CH(CH3)O)(CH3)2 + CF3 → Al(CH3C(CH3)O)(CH3)2 + CHF3", "ωB97M-V": -59.5, "PW6B95-D3(BJ)": -59.8, "PBE0-D3(BJ)": -58.2, "r²SCAN-D4": -57.6}, {"member": "Al(CH3CH(CH3)O)(CH3)2 + CF3 → Al(CH3CH(CH2)O)(CH3)2 + CHF3", "ωB97M-V": -16.4, "PW6B95-D3(BJ)": -10.3, "PBE0-D3(BJ)": -10.8, "r²SCAN-D4": -12.0}, {"member": "Al(CH3CH(CH3)O)(CH3)2 + CF3 → Al(CH3CH(CH3)O)(CH2)(CH3) + CHF3", "ωB97M-V": -30.7, "PW6B95-D3(BJ)": -23.0, "PBE0-D3(BJ)": -22.4, "r²SCAN-D4": -23.1}, {"member": "Al(CH3CH(CH3)O)(CH3)2 + CH3 → Al(CH3C(CH3)O)(CH3)2 + CH4", "ωB97M-V": -53.1, "PW6B95-D3(BJ)": -63.4, "PBE0-D3(BJ)": -59.4, "r²SCAN-D4": -57.0}, {"member": "Al(CH3CH(CH3)O)(CH3)2 + CH3 → Al(CH3CH(CH2)O)(CH3)2 + CH4", "ωB97M-V": -10.0, "PW6B95-D3(BJ)": -13.9, "PBE0-D3(BJ)": -12.0, "r²SCAN-D4": -11.4}, {"member": "Al(CH3CH(CH3)O)(CH3)2 + CH3 → Al(CH3CH(CH3)O)(CH2)(CH3) + CH4", "ωB97M-V": -24.3, "PW6B95-D3(BJ)": -26.6, "PBE0-D3(BJ)": -23.6, "r²SCAN-D4": -22.6}, {"member": "Al(CH3CH(CH3)O)(CH3)2 + Cl → Al(CH3C(CH3)O)(CH3)2 + HCl", "note": "Its own record has doubts.", "ωB97M-V": -45.6, "PW6B95-D3(BJ)": -52.9, "PBE0-D3(BJ)": -56.0, "r²SCAN-D4": -65.2}, {"member": "Al(CH3CH(CH3)O)(CH3)2 + Cl → Al(CH3CH(CH2)O)(CH3)2 + HCl", "note": "Its own record has doubts.", "ωB97M-V": -2.4, "PW6B95-D3(BJ)": -3.4, "PBE0-D3(BJ)": -8.6, "r²SCAN-D4": -19.5}, {"member": "Al(CH3CH(CH3)O)(CH3)2 + Cl → Al(CH3CH(CH3)O)(CH2)(CH3) + HCl", "note": "Its own record has doubts.", "ωB97M-V": -16.8, "PW6B95-D3(BJ)": -16.1, "PBE0-D3(BJ)": -20.2, "r²SCAN-D4": -30.7}, {"member": "Al(CH3CH(CH3)O)(CH3)2 + F → Al(CH3C(CH3)O)(CH3)2 + HF", "note": "Its own record has doubts.", "ωB97M-V": -175.0, "PW6B95-D3(BJ)": -182.6, "PBE0-D3(BJ)": -182.0, "r²SCAN-D4": -192.4}, {"member": "Al(CH3CH(CH3)O)(CH3)2 + F → Al(CH3CH(CH2)O)(CH3)2 + HF", "note": "Its own record has doubts.", "ωB97M-V": -131.8, "PW6B95-D3(BJ)": -133.1, "PBE0-D3(BJ)": -134.6, "r²SCAN-D4": -146.8}, {"member": "Al(CH3CH(CH3)O)(CH3)2 + F → Al(CH3CH(CH3)O)(CH2)(CH3) + HF", "note": "Its own record has doubts.", "ωB97M-V": -146.1, "PW6B95-D3(BJ)": -145.8, "PBE0-D3(BJ)": -146.2, "r²SCAN-D4": -157.9}, {"member": "Al(CH3CH(CH3)O)(CH3)2 + H → Al(CH3C(CH3)O)(CH3)2 + H2", "ωB97M-V": -45.5, "PW6B95-D3(BJ)": -55.2, "PBE0-D3(BJ)": -48.3, "r²SCAN-D4": -65.9}, {"member": "Al(CH3CH(CH3)O)(CH3)2 + H → Al(CH3CH(CH2)O)(CH3)2 + H2", "ωB97M-V": -2.4, "PW6B95-D3(BJ)": -5.7, "PBE0-D3(BJ)": -0.9, "r²SCAN-D4": -20.2}, {"member": "Al(CH3CH(CH3)O)(CH3)2 + H → Al(CH3CH(CH3)O)(CH2)(CH3) + H2", "ωB97M-V": -16.7, "PW6B95-D3(BJ)": -18.4, "PBE0-D3(BJ)": -12.5, "r²SCAN-D4": -31.4}, {"member": "Al(CH3CH(CH3)O)(CH3)2 + NH2 → Al(CH3C(CH3)O)(CH3)2 + NH3", "ωB97M-V": -61.5, "PW6B95-D3(BJ)": -68.4, "PBE0-D3(BJ)": -67.9, "r²SCAN-D4": -67.2}, {"member": "Al(CH3CH(CH3)O)(CH3)2 + NH2 → Al(CH3CH(CH2)O)(CH3)2 + NH3", "note": "Its own record has doubts.", "ωB97M-V": -18.3, "PW6B95-D3(BJ)": -18.9, "PBE0-D3(BJ)": -20.5, "r²SCAN-D4": -21.6}, {"member": "Al(CH3CH(CH3)O)(CH3)2 + NH2 → Al(CH3CH(CH3)O)(CH2)(CH3) + NH3", "note": "Its own record has doubts.", "ωB97M-V": -32.7, "PW6B95-D3(BJ)": -31.6, "PBE0-D3(BJ)": -32.1, "r²SCAN-D4": -32.8}, {"member": "Al(CH3CH(CH3)O)(CH3)2 + O → Al(CH3C(CH3)O)(CH3)2 + OH (O as a triplet)", "note": "Its own record has doubts.", "ωB97M-V": -44.1, "PW6B95-D3(BJ)": -50.2, "PBE0-D3(BJ)": -55.9, "r²SCAN-D4": -72.0}, {"member": "Al(CH3CH(CH3)O)(CH3)2 + O → Al(CH3CH(CH2)O)(CH3)2 + OH (O as a triplet)", "note": "Its own record has doubts.", "ωB97M-V": -1.0, "PW6B95-D3(BJ)": -0.7, "PBE0-D3(BJ)": -8.5, "r²SCAN-D4": -26.4}, {"member": "Al(CH3CH(CH3)O)(CH3)2 + O → Al(CH3CH(CH3)O)(CH2)(CH3) + OH (O as a triplet)", "note": "Its own record has doubts.", "ωB97M-V": -15.3, "PW6B95-D3(BJ)": -13.4, "PBE0-D3(BJ)": -20.0, "r²SCAN-D4": -37.5}, {"member": "Al(CH3CH(CH3)O)(CH3)2 + OH → Al(CH3C(CH3)O)(CH3)2 + H2O", "ωB97M-V": -104.0, "PW6B95-D3(BJ)": -110.6, "PBE0-D3(BJ)": -111.2, "r²SCAN-D4": -115.5}, {"member": "Al(CH3CH(CH3)O)(CH3)2 + OH → Al(CH3CH(CH2)O)(CH3)2 + H2O", "note": "Its own record has doubts.", "ωB97M-V": -60.9, "PW6B95-D3(BJ)": -61.1, "PBE0-D3(BJ)": -63.8, "r²SCAN-D4": -69.8}, {"member": "Al(CH3CH(CH3)O)(CH3)2 + OH → Al(CH3CH(CH3)O)(CH2)(CH3) + H2O", "note": "Its own record has doubts.", "ωB97M-V": -75.2, "PW6B95-D3(BJ)": -73.8, "PBE0-D3(BJ)": -75.3, "r²SCAN-D4": -81.0}], "agreement": {"margin": 4.0, "all methods": {"on_each_member's_sign": {"agree": 23, "disagree": 0, "too_close_to_tell": 4}, "on_each_pair's_order": {"agree": 285, "disagree": 26, "too_close_to_tell": 40}}, "PW6B95-D3(BJ) against ωB97M-V": {"on_each_member's_sign": {"agree": 24, "disagree": 0, "too_close_to_tell": 3}, "on_each_pair's_order": {"agree": 325, "disagree": 0, "too_close_to_tell": 26}, "mean_difference": -2.78, "mean_absolute_difference_as_percent_of_the_mean_size": 8.5, "mean_absolute_difference_in_changes_between_members_as_percent_of_their_mean_size": 9.2}, "PBE0-D3(BJ) against ωB97M-V": {"on_each_member's_sign": {"agree": 24, "disagree": 0, "too_close_to_tell": 3}, "on_each_pair's_order": {"agree": 311, "disagree": 0, "too_close_to_tell": 40}, "mean_difference": -3.88, "mean_absolute_difference_as_percent_of_the_mean_size": 11.1, "mean_absolute_difference_in_changes_between_members_as_percent_of_their_mean_size": 11.4}, "r²SCAN-D4 against ωB97M-V": {"on_each_member's_sign": {"agree": 23, "disagree": 0, "too_close_to_tell": 4}, "on_each_pair's_order": {"agree": 291, "disagree": 21, "too_close_to_tell": 39}, "mean_difference": -12.2, "mean_absolute_difference_as_percent_of_the_mean_size": 26.8, "mean_absolute_difference_in_changes_between_members_as_percent_of_their_mean_size": 20.7}}}, {"quantity": "the enthalpy of the fastest path's highest saddle over the free reactants at 298 K, in kJ/mol", "methods_and_checks": ["Single points in def2-TZVPD in PySCF, on ωB97X-D3(BJ) structures (or in a few cases ωB97X-V's) that the learned potential OrbMol-v2 proposed, with harmonic thermal terms. Each is one reaction of free molecules in the gas, which was listed by rule, and the pair may react faster in another way. Against measurements on small molecules, ωB97M-V missed three of our five marks. Its reaction enthalpies are off by 7 kJ/mol on average (8%) in 27 cases with no transition metal, which passed, and by 20 (24%) in 14 with one, which missed. Its 16 rates of abstraction are off threefold on average, which passed. Its 12 other rates are off twentyfold, and their changes between like cases by 106%, which missed. The worst are its only two of transition metals: Ti(NMe2)4 with NH3 is ten million times too slow, for no known reason, and Fe(CO)4 with H2, which changes spin, 20,000 times too fast. Its 20 activation energies are off by 7 kJ/mol (42%), which missed. In that order CCSD(T), which lacks that Ti case, is off by 6%, 16%, elevenfold, eightfold and 21%. Four more cases have no calculated rate. Nearly all the rates are of silanes and germanes, and none is of Mo, W, Ru, Rh or Ir, nor of an exchange between centres, a silylation, an addition to an oxo or a transfer of O."], "members": [{"member": "Al(CH3CH(CH3)O)(CH3)2 + Br → Al(CH3CH(CH3)O)(CH2)(CH3) + HBr", "note": "Its own record has doubts.", "ωB97M-V": 38.0, "PW6B95-D3(BJ)": 30.6, "PBE0-D3(BJ)": 21.9, "r²SCAN-D4": 9.7}, {"member": "Al(CH3CH(CH3)O)(CH3)2 + CF3 → Al(CH3C(CH3)O)(CH3)2 + CHF3", "ωB97M-V": 0.6, "PW6B95-D3(BJ)": -2.6, "PBE0-D3(BJ)": -3.8, "r²SCAN-D4": -14.5}, {"member": "Al(CH3CH(CH3)O)(CH3)2 + CF3 → Al(CH3CH(CH2)O)(CH3)2 + CHF3", "ωB97M-V": 21.0, "PW6B95-D3(BJ)": 21.8, "PBE0-D3(BJ)": 17.4, "r²SCAN-D4": 8.8}, {"member": "Al(CH3CH(CH3)O)(CH3)2 + CF3 → Al(CH3CH(CH3)O)(CH2)(CH3) + CHF3", "ωB97M-V": 26.8, "PW6B95-D3(BJ)": 24.8, "PBE0-D3(BJ)": 19.3, "r²SCAN-D4": 13.4}, {"member": "Al(CH3CH(CH3)O)(CH3)2 + CH3 → Al(CH3C(CH3)O)(CH3)2 + CH4", "ωB97M-V": 29.4, "PW6B95-D3(BJ)": 17.6, "PBE0-D3(BJ)": 13.2, "r²SCAN-D4": 12.6}, {"member": "Al(CH3CH(CH3)O)(CH3)2 + CH3 → Al(CH3CH(CH2)O)(CH3)2 + CH4", "ωB97M-V": 50.6, "PW6B95-D3(BJ)": 40.5, "PBE0-D3(BJ)": 36.6, "r²SCAN-D4": 36.4}, {"member": "Al(CH3CH(CH3)O)(CH3)2 + CH3 → Al(CH3CH(CH3)O)(CH2)(CH3) + CH4", "ωB97M-V": 47.3, "PW6B95-D3(BJ)": 36.2, "PBE0-D3(BJ)": 31.5, "r²SCAN-D4": 32.0}, {"member": "Al(CH3CH(CH3)O)(CH3)2 + Cl → Al(CH3CH(CH3)O)(CH2)(CH3) + HCl", "note": "Its own record has doubts.", "ωB97M-V": -32.7, "PW6B95-D3(BJ)": -37.4, "PBE0-D3(BJ)": -48.0, "r²SCAN-D4": -62.3}, {"member": "Al(CH3CH(CH3)O)(CH3)2 + F → Al(CH3C(CH3)O)(CH3)2 + HF", "note": "Its own record has doubts.", "ωB97M-V": -240.2, "PW6B95-D3(BJ)": -251.7, "PBE0-D3(BJ)": -251.3, "r²SCAN-D4": -277.1}, {"member": "Al(CH3CH(CH3)O)(CH3)2 + F → Al(CH3CH(CH3)O)(CH2)(CH3) + HF", "note": "Its own record has doubts.", "ωB97M-V": -177.8, "PW6B95-D3(BJ)": -178.6, "PBE0-D3(BJ)": -182.4, "r²SCAN-D4": -203.1}, {"member": "Al(CH3CH(CH3)O)(CH3)2 + H → Al(CH3C(CH3)O)(CH3)2 + H2", "ωB97M-V": 17.9, "PW6B95-D3(BJ)": 4.2, "PBE0-D3(BJ)": 1.6, "r²SCAN-D4": -14.1}, {"member": "Al(CH3CH(CH3)O)(CH3)2 + H → Al(CH3CH(CH2)O)(CH3)2 + H2", "ωB97M-V": 33.9, "PW6B95-D3(BJ)": 23.4, "PBE0-D3(BJ)": 19.6, "r²SCAN-D4": 2.6}, {"member": "Al(CH3CH(CH3)O)(CH3)2 + H → Al(CH3CH(CH3)O)(CH2)(CH3) + H2", "ωB97M-V": 30.8, "PW6B95-D3(BJ)": 21.6, "PBE0-D3(BJ)": 18.1, "r²SCAN-D4": 2.0}, {"member": "Al(CH3CH(CH3)O)(CH3)2 + NH2 → Al(CH3CH(CH2)O)(CH3)2 + NH3", "note": "Its own record has doubts.", "ωB97M-V": -52.2, "PW6B95-D3(BJ)": -63.8, "PBE0-D3(BJ)": -71.0, "r²SCAN-D4": -80.7}, {"member": "Al(CH3CH(CH3)O)(CH3)2 + NH2 → Al(CH3CH(CH3)O)(CH2)(CH3) + NH3", "note": "Its own record has doubts.", "ωB97M-V": -24.3, "PW6B95-D3(BJ)": -29.3, "PBE0-D3(BJ)": -39.9, "r²SCAN-D4": -50.7}, {"member": "Al(CH3CH(CH3)O)(CH3)2 + O → Al(CH3C(CH3)O)(CH3)2 + OH (O as a triplet)", "note": "Its own record has doubts.", "ωB97M-V": -124.6, "PW6B95-D3(BJ)": -143.2, "PBE0-D3(BJ)": -145.7, "r²SCAN-D4": -188.7}, {"member": "Al(CH3CH(CH3)O)(CH3)2 + O → Al(CH3CH(CH2)O)(CH3)2 + OH (O as a triplet)", "note": "Its own record has doubts.", "ωB97M-V": -130.1, "PW6B95-D3(BJ)": -145.9, "PBE0-D3(BJ)": -149.7, "r²SCAN-D4": -191.0}, {"member": "Al(CH3CH(CH3)O)(CH3)2 + O → Al(CH3CH(CH3)O)(CH2)(CH3) + OH (O as a triplet)", "note": "Its own record has doubts.", "ωB97M-V": -104.6, "PW6B95-D3(BJ)": -113.0, "PBE0-D3(BJ)": -118.2, "r²SCAN-D4": -153.6}, {"member": "Al(CH3CH(CH3)O)(CH3)2 + OH → Al(CH3CH(CH2)O)(CH3)2 + H2O", "note": "Its own record has doubts.", "ωB97M-V": -72.9, "PW6B95-D3(BJ)": -95.9, "PBE0-D3(BJ)": -98.5, "r²SCAN-D4": -130.9}, {"member": "Al(CH3CH(CH3)O)(CH3)2 + OH → Al(CH3CH(CH3)O)(CH2)(CH3) + H2O", "note": "Its own record has doubts.", "ωB97M-V": -96.5, "PW6B95-D3(BJ)": -98.2, "PBE0-D3(BJ)": -107.7, "r²SCAN-D4": -125.3}], "agreement": {"margin": 4.0, "all methods": {"on_each_member's_sign": {"agree": 16, "disagree": 1, "too_close_to_tell": 3}, "on_each_pair's_order": {"agree": 170, "disagree": 7, "too_close_to_tell": 13}}, "PW6B95-D3(BJ) against ωB97M-V": {"on_each_member's_sign": {"agree": 19, "disagree": 0, "too_close_to_tell": 1}, "on_each_pair's_order": {"agree": 177, "disagree": 1, "too_close_to_tell": 12}, "mean_difference": -8.96, "mean_absolute_difference_as_percent_of_the_mean_size": 13.4, "mean_absolute_difference_in_changes_between_members_as_percent_of_their_mean_size": 7.6}, "PBE0-D3(BJ) against ωB97M-V": {"on_each_member's_sign": {"agree": 18, "disagree": 0, "too_close_to_tell": 2}, "on_each_pair's_order": {"agree": 175, "disagree": 1, "too_close_to_tell": 14}, "mean_difference": -13.9, "mean_absolute_difference_as_percent_of_the_mean_size": 20.5, "mean_absolute_difference_in_changes_between_members_as_percent_of_their_mean_size": 6.8}, "r²SCAN-D4 against ωB97M-V": {"on_each_member's_sign": {"agree": 16, "disagree": 1, "too_close_to_tell": 3}, "on_each_pair's_order": {"agree": 173, "disagree": 5, "too_close_to_tell": 12}, "mean_difference": -30.7, "mean_absolute_difference_as_percent_of_the_mean_size": 45.5, "mean_absolute_difference_in_changes_between_members_as_percent_of_their_mean_size": 18.7}}}]}